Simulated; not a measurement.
{"series": "The wires of Pt (fcc) along [100]", "what_changes": "the diameter, and with it the cross-section's shape and any surplus element", "about": "These values are gathered from the members' own records, and the series may have further members that aren't given here. A pair of members is compared in the methods that have both. The methods disagree on it if two put it in opposite orders, each by more than any stated margin, and it's otherwise too close to tell if one is within that margin. Signs are counted likewise. A percentage is null where the mean size is within the margin. Agreement between methods doesn't show that they're right.", "quantities": [{"quantity": "the ballistic conductance per area along [100], in 1/(fΩ m²)", "methods_and_checks": [{"for": ["0.44 nm, of Pt4", "0.86 nm, of Pt15"], "about": "Plane-wave DFT in VASP, for perfect, free-standing cuts through the crystal, relaxed in PBEsol in their shortest repeat, and scaled to each other method's lattice. Sizes are nominal. The ballistic conductance counts the open channels at 300 K, and isn't a resistivity. It hasn't been checked against measurements."}, {"for": ["0.63 nm, of Pt8", "1.01 nm, of Pt21", "1.25 nm, of Pt32", "1.48 nm, of Pt45"], "about": "Plane-wave DFT in VASP, for perfect, free-standing cuts through the crystal, relaxed in PBEsol in their shortest repeat, and scaled to each other method's lattice. PBEsol+SOC has spin–orbit coupling. Sizes are nominal. The ballistic conductance counts the open channels at 300 K, and isn't a resistivity. It hasn't been checked against measurements."}], "members": [{"member": "0.44 nm, of Pt4", "PBEsol": 2.01, "r²SCAN": 1.99, "RPBE": 1.91}, {"member": "0.63 nm, of Pt8", "note": "In PBEsol two starts ended in different states of the spins. In r²SCAN the conductance changes by over half within 0.1 eV of the chemical potential, so a small error in the levels would move it much.", "PBEsol": 0.9, "r²SCAN": 0.76, "RPBE": 0.798, "PBEsol+SOC": 1.02}, {"member": "0.86 nm, of Pt15", "note": "In PBEsol two starts ended in different states of the spins, and this is the lowest that we found. In PBEsol the conductance changes by over half within 0.1 eV of the chemical potential, so a small error in the levels would move it much.", "PBEsol": 0.506, "r²SCAN": 0.615, "RPBE": 0.557}, {"member": "1.01 nm, of Pt21", "PBEsol": 1.21, "r²SCAN": 1.13, "RPBE": 1.16, "PBEsol+SOC": 0.644}, {"member": "1.25 nm, of Pt32", "PBEsol": 1.36, "r²SCAN": 1.25, "RPBE": 1.26, "PBEsol+SOC": 0.662}, {"member": "1.48 nm, of Pt45", "PBEsol": 0.983, "r²SCAN": 0.926, "RPBE": 0.939, "PBEsol+SOC": 0.73}], "agreement": {"margin": 0.07, "all methods": {"on_each_member's_sign": {"agree": 6, "disagree": 0}, "on_each_pair's_order": {"agree": 9, "disagree": 4, "too_close_to_tell": 2}}, "r²SCAN against PBEsol": {"on_each_member's_sign": {"agree": 6, "disagree": 0}, "on_each_pair's_order": {"agree": 15, "disagree": 0}, "mean_difference": -0.0497, "mean_absolute_difference_as_percent_of_the_mean_size": 7.4, "mean_absolute_difference_in_changes_between_members_as_percent_of_their_mean_size": 16.9}, "RPBE against PBEsol": {"on_each_member's_sign": {"agree": 6, "disagree": 0}, "on_each_pair's_order": {"agree": 15, "disagree": 0}, "mean_difference": -0.0575, "mean_absolute_difference_as_percent_of_the_mean_size": 6.4, "mean_absolute_difference_in_changes_between_members_as_percent_of_their_mean_size": 10.8}, "PBEsol+SOC against PBEsol": {"on_each_member's_sign": {"agree": 4, "disagree": 0}, "on_each_pair's_order": {"agree": 0, "disagree": 4, "too_close_to_tell": 2}, "mean_difference": -0.349, "mean_absolute_difference_as_percent_of_the_mean_size": 36.8, "mean_absolute_difference_in_changes_between_members_as_percent_of_their_mean_size": 172.2}}}, {"quantity": "the excess energy over the bulk and any surplus element, for the nominal surface, in J/m²", "methods_and_checks": [{"for": ["0.44 nm, of Pt4", "0.86 nm, of Pt15"], "about": "Plane-wave DFT in VASP, for perfect, free-standing cuts through the crystal, relaxed in PBEsol in their shortest repeat, and scaled to each other method's lattice. Sizes are nominal. The ballistic conductance counts the open channels at 300 K, and isn't a resistivity. It hasn't been checked against measurements."}, {"for": ["0.63 nm, of Pt8", "1.01 nm, of Pt21", "1.25 nm, of Pt32", "1.48 nm, of Pt45"], "about": "Plane-wave DFT in VASP, for perfect, free-standing cuts through the crystal, relaxed in PBEsol in their shortest repeat, and scaled to each other method's lattice. PBEsol+SOC has spin–orbit coupling. Sizes are nominal. The ballistic conductance counts the open channels at 300 K, and isn't a resistivity. It hasn't been checked against measurements."}], "members": [{"member": "0.44 nm, of Pt4", "PBEsol": 2.72, "r²SCAN": 2.44, "RPBE": 1.92}, {"member": "0.63 nm, of Pt8", "note": "In PBEsol two starts ended in different states of the spins. In r²SCAN the conductance changes by over half within 0.1 eV of the chemical potential, so a small error in the levels would move it much.", "PBEsol": 2.58, "r²SCAN": 2.35, "RPBE": 1.82}, {"member": "0.86 nm, of Pt15", "note": "In PBEsol two starts ended in different states of the spins, and this is the lowest that we found. In PBEsol the conductance changes by over half within 0.1 eV of the chemical potential, so a small error in the levels would move it much.", "PBEsol": 2.48, "r²SCAN": 2.25, "RPBE": 1.75}, {"member": "1.01 nm, of Pt21", "PBEsol": 2.4, "r²SCAN": 2.16, "RPBE": 1.68}, {"member": "1.25 nm, of Pt32", "PBEsol": 2.45, "r²SCAN": 2.24, "RPBE": 1.74}, {"member": "1.48 nm, of Pt45", "PBEsol": 2.45, "r²SCAN": 2.23, "RPBE": 1.74}], "agreement": {"margin": 0.03, "all methods": {"on_each_member's_sign": {"agree": 6, "disagree": 0}, "on_each_pair's_order": {"agree": 12, "disagree": 0, "too_close_to_tell": 3}}, "r²SCAN against PBEsol": {"on_each_member's_sign": {"agree": 6, "disagree": 0}, "on_each_pair's_order": {"agree": 12, "disagree": 0, "too_close_to_tell": 3}, "mean_difference": -0.235, "mean_absolute_difference_as_percent_of_the_mean_size": 9.4, "mean_absolute_difference_in_changes_between_members_as_percent_of_their_mean_size": 20.3}, "RPBE against PBEsol": {"on_each_member's_sign": {"agree": 6, "disagree": 0}, "on_each_pair's_order": {"agree": 12, "disagree": 0, "too_close_to_tell": 3}, "mean_difference": -0.738, "mean_absolute_difference_as_percent_of_the_mean_size": 29.4, "mean_absolute_difference_in_changes_between_members_as_percent_of_their_mean_size": 30.2}}}]}